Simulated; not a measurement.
{"formula": "MgSb2Se4", "space_group": "C2/m", "property": "Seebeck coefficient against doping and temperature", "of": {"carriers": "holes"}, "method": {"name": "Boltzmann equation at a constant relaxation time, on r²SCAN's bands with spin–orbit coupling and without rVV10", "program": "The DFT code and BoltzTraP2 26.3.1", "known_error": "In our tests on 18 doped crystals with gaps under 1 eV in r²SCAN, it missed 76 measured coefficients by 24 μV/K in the median, and nine in ten by under 100."}, "notes": ["BoltzTraP2 interpolated the bands from 346 k-points that symmetry leaves distinct, and misses further points near the edges by about 1 meV.", "Each mass is that of one parabolic band with as many holes and the same conductivity or Seebeck coefficient. Those are of the holes alone, and count the undoped crystal's own among them.", "The values without an axis are for grains of all orientations side by side. In so low a symmetry the axes are the conductivity's principal ones, which are found anew at each doping and temperature.", "While one sign of carrier conducts, the coefficient depends on how the relaxation time changes with energy, and not on its length. The second set of values has scattering in proportion to the density of states, which in doped crystals missed measurements by more, nearly always falling short, and sometimes had the wrong sign.", "Doping only moves the Fermi level in the static crystal's bands, which is crude at 10²¹ per cm³. Phonon drag and polarons are left out, and whether the crystal can be so doped or so heated isn't calculated.", "The remaining notes are on the crystal's structure and ground state.", "Without spin–orbit coupling, a narrow gap in r²SCAN+rVV10 of a compound of Sb, Te, Hg or Tl can be too wide as well as too narrow."], "caution": "Some of these results are doubtful; see the notes after them.", "values": {"net_doping_per_cm3": [1e+18, 1e+19, 1e+20, 1e+21], "seebeck_coefficient_microvolt_per_K": {"300 K": [485, 288, 108, 46], "600 K": [571, 373, 186, 80], "900 K": [534, 438, 249, 112]}, "seebeck_coefficient_with_scattering_by_density_of_states_microvolt_per_K": {"300 K": [456, 260, 82, -7], "600 K": [523, 326, 133, 1], "900 K": [280, 365, 174, 26]}, "seebeck_coefficient_by_axis_microvolt_per_K": {"best conducting": {"300 K": [483, 286, 107, 30], "600 K": [564, 367, 179, 51], "900 K": [572, 420, 229, 74]}, "second": {"300 K": [477, 280, 100, 77], "600 K": [555, 358, 169, 129], "900 K": [552, 416, 227, 166]}, "third": {"300 K": [517, 319, 133, 38], "600 K": [620, 424, 237, 66], "900 K": [435, 508, 320, 95]}}, "conductivity_over_relaxation_time_1e18_per_ohm_m_s": {"300 K": [0.04, 0.4, 4.0, 28], "600 K": [0.038, 0.38, 3.7, 27], "900 K": [0.038, 0.34, 3.3, 25]}, "conductivity_over_relaxation_time_by_axis_1e18_per_ohm_m_s": {"best conducting": {"300 K": [0.069, 0.69, 6.7, 41], "600 K": [0.064, 0.64, 6.1, 37], "900 K": [0.058, 0.54, 5.1, 32]}, "second": {"300 K": [0.038, 0.38, 3.5, 25], "600 K": [0.033, 0.33, 3.0, 27], "900 K": [0.029, 0.27, 2.5, 28]}, "third": {"300 K": [0.014, 0.14, 1.8, 18], "600 K": [0.018, 0.18, 2.0, 17], "900 K": [0.027, 0.22, 2.3, 16]}}, "undoped_seebeck_coefficient_microvolt_per_K": {"600 K": -335, "900 K": -236}, "undoped_seebeck_coefficient_with_scattering_by_density_of_states_microvolt_per_K": {"600 K": -677, "900 K": -454}, "undoped_seebeck_coefficient_by_axis_microvolt_per_K": {"best conducting": {"600 K": -721, "900 K": -485}, "second": {"600 K": -98, "900 K": -61}, "third": {"600 K": 188, "900 K": 146}}, "undoped_conductivity_over_relaxation_time_1e18_per_ohm_m_s": {"600 K": 0.0006, "900 K": 0.021}, "undoped_conductivity_over_relaxation_time_by_axis_1e18_per_ohm_m_s": {"best conducting": {"600 K": 0.00083, "900 K": 0.031}, "second": {"600 K": 0.00065, "900 K": 0.022}, "third": {"600 K": 0.00031, "900 K": 0.01}}, "undoped_carriers_of_each_sign_per_cm3": {"600 K": 4600000000000000.0, "900 K": 1.8e+17}, "fermi_level_below_the_valence_band_top_eV": {"300 K": [-0.09, -0.02, 0.07, 0.3], "600 K": [-0.22, -0.1, 0.04, 0.29], "900 K": [-0.38, -0.21, -0.01, 0.26]}, "conductivity_mass_in_electron_masses": {"300 K": [0.7, 0.7, 0.71, 1.0], "600 K": [0.73, 0.74, 0.76, 1.1], "900 K": [0.82, 0.82, 0.85, 1.1]}, "seebeck_mass_in_electron_masses": {"300 K": [0.94, 0.93, 0.86, 1.5], "600 K": [0.91, 0.91, 0.92, 1.4], "900 K": [1.0, 1.0, 1.0, 1.4]}, "highest_power_factor_over_relaxation_time_1e10_W_per_m_K2_s": {"300 K": 5.9, "600 K": 17, "900 K": 32}, "doping_at_that_power_factor_per_cm3": {"300 K": 1e+21, "600 K": 9e+20, "900 K": 1e+21}, "seebeck_coefficient_at_that_power_factor_microvolt_per_K": {"300 K": 46, "600 K": 83, "900 K": 114}, "with_a_coefficient_of_at_least_100_microvolt_per_K": {"highest_power_factor_over_relaxation_time_1e10_W_per_m_K2_s": {"300 K": 5.0, "600 K": 16}, "doping_at_that_power_factor_per_cm3": {"300 K": 5e+19, "600 K": 5e+20}, "seebeck_coefficient_at_that_power_factor_microvolt_per_K": {"300 K": 151, "600 K": 101}}, "gap_of_these_bands_eV": 0.92}, "structure": {"cell": {"a": 13.222, "b": 3.961, "c": 7.781, "beta": 103.13}, "sites": [["Mg", "2a", 0, 0, 0], ["Sb", "4i", 0.2646, 0, 0.7604], ["Se", "4i", 0.1194, 0, 0.3365], ["Se", "4i", 0.3784, 0, 0.0831]], "relaxed_in": "r²SCAN+rVV10", "starting_structure": "a guess, made by putting other elements into another crystal's structure, and relaxing or resizing it with learned potentials"}, "ground_state": {"method": "r²SCAN+rVV10", "program": "dft", "energy_above_hull_meV_per_atom": 9, "magnetic_order": "none"}, "notes_on_the_results": {"notes": ["The undoped crystal's own electrons and holes change the coefficient by 10 μV/K or more up to 10¹⁸ per cm³ at 900 K, and the second set's often at heavier doping and lower temperature too. Those values hang on the gap, and on giving electrons and holes the same relaxation time. r²SCAN usually makes a gap too narrow. HSE06 gives these bands a gap of 1.21 eV.", "The bands have a gap of 0.92 eV, against a gap of 0.97 eV without spin–orbit coupling.", "Within 0.3 eV of their top, the valence bands have maxima at the zone-boundary point k = (0, 0, 0.5) (one valley). Here k is in the reciprocal axes of the conventional cell. Valleys with a barrier of under 15 meV between them count as one.", "The undoped values hang on the gap, and the coefficient above all on the assumption that electrons and holes have the same relaxation time. At 600 K they hold only for a perfect crystal, since a real one's defects can outnumber so few carriers. At 300 K the gap is too wide for the sums to give them.", "The highest power factor is sought among the dopings of 10¹⁷ to 10²¹ per cm³ that give the coefficient the carriers' own sign, and leave the Fermi level within 0.5 eV of the gap. At 300 and 600 K its coefficient is under 100 μV/K in size, so the carriers' own conduction of heat would leave a poor thermoelectric."]}, "run_times": {"this_property": ["r²SCAN single point, 2 runs (7 atoms): 6 s (60 k-points) and 12 s (200 k-points) on 4 vCPUs (AMD EPYC).", "r²SCAN single point with band energies, 3 runs (7 atoms, 60 k-points): from 6 s (bands at 15 k-points) to 15 s (bands at 103 k-points) on 4 vCPUs (AMD EPYC), summing to 29 s.", "r²SCAN+SOC single point with band energies, 3 runs (7 atoms, 60 k-points): from 17 s (bands at 58 k-points) to 29 s (bands at 169 k-points) on 16 vCPUs (AMD EPYC), summing to 69 s.", "BoltzTraP2, band interpolation and Boltzmann transport (7 atoms, 6 bands, 346 irreducible k-points): 4 s on 4 vCPUs (AMD EPYC).", "BoltzTraP2, band interpolation and search for valleys (7 atoms, 6 bands, 346 irreducible k-points): 4 s on 4 vCPUs (AMD EPYC).", "Together these used 22 vCPU-minutes."]}}